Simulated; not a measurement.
{"formula": "SrPd2Ag", "space_group": "R-3m", "property": "Bader charges", "method": {"name": "r²SCAN, with Bader's analysis of the density", "program": "our DFT code", "known_error": "In our tests on over 100 crystals, our DFT code's and VASP's mean charges of an element differed by 0.01 e in the median, and by about 0.3 e at most, in perchlorates, where our DFT code's match a calculation with all the electrons."}, "notes": ["Sites are numbered by element in the order of the structure's list, and are given only where an element's atoms differ by 0.05 e or more.", "A Bader charge is not an oxidation state: in a salt it's usually smaller, and in an alloy it also counts how the atoms share the space.", "Our own script averages the atoms' charges, and gives any maximum of the density on a bond between two like atoms of a non-metal or metalloid to those atoms.", "Electrons between the atoms, as in an electride, count as an atom's unless the density has a maximum there."], "structure": {"cell": {"a": 5.599, "c": 26.837}, "sites": [["Sr", "3a", 0, 0, 0], ["Sr", "6c", 0, 0, 0.1378], ["Pd", "18h", 0.1651, 0.8349, 0.2496], ["Ag", "3b", 0, 0, 0.5], ["Ag", "6c", 0, 0, 0.3334]], "relaxed_in": "r²SCAN", "starting_structure": "a guess, made by putting other elements into another crystal's structure, and relaxing or resizing it with learned potentials"}, "values": {"mean_charges_e": {"Sr": 1.37, "Pd": -0.58, "Ag": -0.21}, "charges_of_unlike_sites_e": {"Sr1": 1.43, "Sr2": 1.34, "Ag1": -0.33, "Ag2": -0.15}, "mean_basin_volumes_Å3": {"Sr": 18.5, "Pd": 21.4, "Ag": 19.7}}, "ground_state": {"method": "r²SCAN", "program": "our DFT code", "energy_above_hull_meV_per_atom": 1, "magnetic_order": "none"}, "run_times": {"this_property": ["Our DFT code, r²SCAN single point with Bader charges (12 atoms, 392 k-points): 32 s on 4 vCPUs (AMD EPYC)."]}}